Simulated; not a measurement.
{"reaction": "MoO2F2 + SiHCl3 → MoO2(SiCl3)F + HF", "what": "Silylation in the gas: the SiCl3 of SiHCl3 takes the place of F on Mo, and that leaves with its H.", "about": "One reaction of two uncharged molecules in the gas. The first is a precursor for atomic layer or chemical vapour deposition, a fragment of one or the product of its earlier exchanges, and the other a co-reactant, etchant, by-product or radical that it may meet. Such reactions run where doses overlap, and are only analogues of those on a surface. The reaction was listed by rule, so the same pair may react faster in another way, and its molecules may never have been made. Each is taken as a monomer, though some, such as BH3 and many of Al's, dimerise. Formulas show which atoms are joined, and no multiple bonds.", "method": {"program": "PySCF 2.15.1, in Gaussian basis sets with density fitting. Elements beyond Kr have scalar-relativistic core potentials, and lighter ones no relativity.", "search": "The learned potential OrbMol-v2 searched each molecule's shapes, conformers and spins. It sought the path from random guesses with the bonds half made, and by drawing the free molecules together, and followed each saddle down on both sides. Isomers of one complex are taken to interconvert freely.", "structures": "The lowest few forms of each molecule and the lowest path's saddles were relaxed in ωB97X-D3(BJ), in def2-TZVP with def2-SVP on C and H. So were that path's intermediates, and the reactants' complex and the deepest one where the potential binds them by over 34 kJ/mol, in one whole spin. That functional also gave the harmonic vibrations (by finite differences), the dipoles, the Mayer bond orders and the Hirshfeld charges, whose free atoms are spherical, spin-restricted Hartree–Fock ones.", "energies": "Single points on those structures in def2-TZVPD, with no counterpoise correction. ωB97M-V is the main method, and each molecule has the spin that is lowest in it. Open shells are unrestricted, and so is a singlet saddle, pair's complex or molecule with a partly filled d shell, where ωB97X-D3(BJ) finds that lower. Those states were tested for stability only in that functional, from which the others start. The d⁰ molecules of Cr, Ru and Os were tested too, unless a doubt says otherwise, but are taken as open shells only where all four functionals prefer that by 8 kJ/mol or more, since exact exchange favours it. Other singlet molecules are restricted and untested. r²SCAN has no exact exchange, and usually puts barriers too low. Spin–orbit coupling is left out, but for the levels of free O, OH and halogen atoms, which are from separate first-order PBE0 runs in our DFT code.", "CCSD(T)": "On restricted Hartree–Fock orbitals with a frozen core, in def2-TZVPP, plus MP2's change on going to def2-QZVPP. It isn't extrapolated to a complete basis. Transition metals' outer s and p shells, and the d shells of Ga to Br and In to I, are correlated in these valence bases with no counterpoise correction, which overbinds their saddles and complexes (by up to 26 kJ/mol, or 39%, in a few tests in MP2).", "thermal_terms": "Ideal gases at 1 bar, of rigid rotors with unscaled harmonic vibrations, each in one conformer. The entropy of modes under about 100 cm⁻¹ is damped by Grimme's formula. All the methods share these terms.", "rates": "Transition-state theory from the free reactants over each saddle, with Eckart's tunnelling. That is in series with their meeting, as hard spheres 5 Å across, and with the products' parting, by detailed balance with such a meeting (or for a single product, with its falling apart at kT/h). They're forward rates, in the limit of high pressure, with any complex in a steady state. An error of 10 kJ/mol changes one eightfold at 300 °C. The shared entropies' error can be tenfold too, and isn't in the spread."}, "known_errors": ["Against measurements on small molecules, ωB97M-V missed three of our five marks. Its reaction enthalpies are off by 7 kJ/mol on average (8%) in 27 cases with no transition metal, which passed, and by 20 (24%) in 14 with one, which missed. Its 16 rates of abstraction are off threefold on average, which passed. Its 12 other rates are off twentyfold, and their changes between like cases by 106%, which missed. The worst are its only two of transition metals: Ti(NMe2)4 with NH3 is ten million times too slow, for no known reason, and Fe(CO)4 with H2, which changes spin, 20,000 times too fast. Its 20 activation energies are off by 7 kJ/mol (42%), which missed. In that order CCSD(T), which lacks that Ti case, is off by 6%, 16%, elevenfold, eightfold and 21%. Four more cases have no calculated rate. Nearly all the rates are of silanes and germanes, and none is of Mo, W, Ru, Rh or Ir, nor of an exchange between centres, a silylation, an addition to an oxo or a transfer of O.", "In 47 random cases with a rate, most of them small, a separate search from other random starts gave one over ten times higher in 1 (2%), by 300,000 times, and over ten times lower in 2.", "DFT refines only the potential's lowest saddle for a stage, unless that fails. "], "molecules": {"MoO2F2": {"spin": "singlet", "reacting_bonds": ["Mo–F 1.84 Å, order 0.82"], "charges_e": ["Mo +1.10"], "dipole_D": 0.82, "symmetry_number": 2}, "SiHCl3": {"spin": "singlet", "reacting_bonds": ["H–Si 1.47 Å, order 0.94"], "dipole_D": 0.83, "symmetry_number": 3}, "MoO2(SiCl3)F": {"spin": "singlet", "reacting_bonds": ["Mo–Si 2.54 Å, order 0.90"], "charges_e": ["Mo +0.87"], "dipole_D": 0.89, "symmetry_number": 1}, "HF": {"spin": "singlet", "reacting_bonds": ["H–F 0.93 Å, order 0.97"], "dipole_D": 1.9, "symmetry_number": 1}}, "reaction_enthalpy_at_298_K_kJ_mol": {"ωB97M-V": 117.9, "PW6B95-D3(BJ)": 112.1, "PBE0-D3(BJ)": 106.5, "r²SCAN-D4": 131.8, "CCSD(T)": 109.0, "range": "25.3 kJ/mol, 22% of their mean size", "signs": "agree"}, "of_which_zero_point_kJ_mol": -3.1, "reaction_entropy_at_298_K_J_mol_K": -8.7, "ωB97M-V_reaction_free_energy_at_1_bar_kJ_mol": {"100 °C": 122.2, "200 °C": 124.3, "300 °C": 126.5, "400 °C": 128.8}, "paths": [{"whole_spin": "singlet", "tries": 192, "path": "The lowest found. A lower one may exist.", "stages": [{"saddle_between": "the reactants' complex and the products' complex, by descents in DFT", "imaginary_mode_cm-1": "1061i", "enthalpy_over_the_free_reactants_at_298_K_kJ_mol": {"ωB97M-V": 187.2, "PW6B95-D3(BJ)": 178.4, "PBE0-D3(BJ)": 166.2, "r²SCAN-D4": 169.0, "CCSD(T)": 179.0, "range": "21.0 kJ/mol, 12% of their mean size", "signs": "agree"}, "of_which_zero_point_kJ_mol": -5.1, "entropy_at_298_K_J_mol_K": -158.0, "parting": ["Mo–F 2.11 Å, order 0.39", "H–Si 1.83 Å, order 0.28"], "forming": ["Mo–Si 2.79 Å, order 0.58", "H–F 1.17 Å, order 0.42"], "other_bonds_between_the_two": ["Mo–H 1.95 Å, order 0.20"], "charge_on_the_first_reactants_atoms_e": -0.09, "structure_Å": "Mo 0.00 0.00 0.00; F -1.48 1.49 -0.16; F 1.10 1.38 -0.55; O 0.66 -0.65 1.38; O -0.02 -1.19 -1.16; Cl -4.15 -0.87 0.46; Si -2.27 -1.05 1.23; H -1.86 0.48 0.32; Cl -2.28 -0.43 3.15; Cl -1.71 -2.98 1.12"}], "lowest_complexes_found": [{"what": "the products' complex", "enthalpy_over_the_free_reactants_at_298_K_kJ_mol": {"ωB97M-V": 85.3, "PW6B95-D3(BJ)": 82.3, "PBE0-D3(BJ)": 76.3, "r²SCAN-D4": 93.7, "range": "17.4 kJ/mol, 21% of their mean size", "signs": "agree"}, "entropy_at_298_K_J_mol_K": -143.0, "parting": ["Mo–F 2.46 Å, order 0.19", "H–Si 2.78 Å, order 0.00"], "forming": ["Mo–Si 2.55 Å, order 0.90", "H–F 0.95 Å, order 0.87"], "charge_on_the_first_reactants_atoms_e": -0.16}]}], "rates": {"°C": [100, 200, 300, 400], "log10_rate_constant_cm3_per_molecule_and_s": {"ωB97M-V": [-40.7, -35.2, -31.6, -29.0], "PW6B95-D3(BJ)": [-39.4, -34.2, -30.8, -28.3], "PBE0-D3(BJ)": [-37.7, -32.9, -29.6, -27.4], "r²SCAN-D4": [-38.1, -33.2, -29.9, -27.6], "CCSD(T)": [-39.5, -34.3, -30.8, -28.3], "range": [3.0, 2.3, 2.0, 1.6]}, "ωB97M-V_log10_chance_per_collision": [-31.1, -25.6, -22.1, -19.5], "ωB97M-V_limited_at_300_°C_by": "a saddle", "ωB97M-V_tunnelling_factor_at_the_highest_saddle": [2.2, 1.6, 1.4, 1.3]}, "doubts": ["Some of these results are doubtful; see the notes after them."], "notes_on_the_results": {"doubts": ["In ωB97X-D3(BJ) MoO2(SiCl3)F has a singlet form at least 32 kJ/mol lower, in which a new Si–O bond has formed, so it may not last."]}, "run_times": ["search over shapes, conformers and spins, with the learned potential OrbMol-v2, 4 runs (2 to 8 atoms): 12 to 26 s each on 4 vCPUs (AMD EPYC).", "ωB97X-D3(BJ) relaxations and vibrations, and single points in four functionals, in PySCF, 3 runs (5 to 8 atoms): 83 to 994 s each on 8 vCPUs (AMD EPYC, Intel Xeon).", "ωB97X-D3(BJ) relaxations and vibrations, and single points in four functionals, in PySCF (2 atoms): 10 s on 4 vCPUs (AMD EPYC).", "search for a reaction's path, with the learned potential OrbMol-v2, 2 runs (10 atoms): 138 to 226 s each on 16 vCPUs (Intel Xeon).", "ωB97X-D3(BJ) saddle search and vibrations, and single points in four functionals, in PySCF (10 atoms): 2,365 s on 16 vCPUs (AMD EPYC).", "ωB97X-D3(BJ) relaxation of a complex, its vibrations, and single points in four functionals, in PySCF (10 atoms): 975 s on 16 vCPUs (AMD EPYC).", "CCSD(T) in a triple-zeta basis, and MP2 in that and a quadruple-zeta one, in PySCF (10 atoms): 3,071 s on 32 vCPUs (AMD EPYC).", "CCSD(T) in a triple-zeta basis, and MP2 in that and a quadruple-zeta one, in PySCF (5 atoms): 209 s on 8 vCPUs (AMD EPYC).", "CCSD(T) in a triple-zeta basis, and MP2 in that and a quadruple-zeta one, in PySCF, 2 runs (2 to 5 atoms): 4 to 143 s each on 4 vCPUs (AMD EPYC).", "CCSD(T) in a triple-zeta basis, and MP2 in that and a quadruple-zeta one, in PySCF (8 atoms): 2,237 s on 16 vCPUs (AMD EPYC)."]}